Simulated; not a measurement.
{"series": "Local modes of H_i in 3C-SiC, by charge", "what_changes": "the charge", "about": "These values are gathered from the members' own records, and the series may have further members that aren't given here. A pair of members is compared in the methods that have both. The methods disagree on it if two put it in opposite orders, each by more than any stated margin, and it's otherwise too close to tell if one is within that margin. Signs are counted likewise. A percentage is null where the mean size is within the margin. Agreement between methods doesn't show that they're right.", "quantities": [{"quantity": "the harmonic wavenumber of the highest local vibrational mode of the defect's light atoms and their neighbours, in cm⁻¹", "methods_and_checks": ["Plane-wave PAW DFT in VASP, by finite displacements, in cells of 64 to 224 sites. Each method relaxes the defect itself, on one fixed lattice. A mode counts as local only outside the host's phonon bands, so a defect with none may still vibrate faster than one whose mode lies in a gap between them. Another method's value is for the mode that is highest in r²SCAN, though it may not be that method's own highest. It's r²SCAN's value times their ratio, which may be from a smaller cell or fewer k-points. A small v is a vacancy. For modes of H, r²SCAN passed a check against 43 measured lines, mostly stretches, in Si, Ge, III–V and II–VI compounds and oxides. Taking the anharmonic fundamental where one is given, it was 3.3% off on average and 12% at worst, and its changes between defects in one host were 15% off, with the right sign in all 61 that were over 3%. Ten of those stretches have only a harmonic value, which was 5% too high on average. With the same anharmonic shifts, HSE06 was about 4% off (mostly too high), PBEsol 6% (mostly too low) and RPBE 3%."], "members": [{"member": "-1", "note": "In r²SCAN it lies 50% above the host's phonon bands. The light atom with the largest share is H (94%), which is nearest to Si at 1.81 Å and Si at 1.81 Å.", "r²SCAN": 1445.0, "HSE06": 1460.0, "PBEsol": 1396.0, "RPBE": 1409.0}, {"member": "+1", "note": "In r²SCAN it lies 185% above the host's phonon bands. The light atom with the largest share is H (92%), which is nearest to C at 1.11 Å and Si at 1.78 Å.", "r²SCAN": 2747.0, "HSE06": 2763.0, "RPBE": 2678.0}], "agreement": {"margin": 10.0, "all methods": {"on_each_member's_sign": {"agree": 2, "disagree": 0}, "on_each_pair's_order": {"agree": 1, "disagree": 0}}, "HSE06 against r²SCAN": {"on_each_member's_sign": {"agree": 2, "disagree": 0}, "on_each_pair's_order": {"agree": 1, "disagree": 0}, "mean_difference": 15.5, "mean_absolute_difference_as_percent_of_the_mean_size": 0.7, "mean_absolute_difference_in_changes_between_members_as_percent_of_their_mean_size": 0.1}, "RPBE against r²SCAN": {"on_each_member's_sign": {"agree": 2, "disagree": 0}, "on_each_pair's_order": {"agree": 1, "disagree": 0}, "mean_difference": -52.5, "mean_absolute_difference_as_percent_of_the_mean_size": 2.5, "mean_absolute_difference_in_changes_between_members_as_percent_of_their_mean_size": 2.5}}}]}